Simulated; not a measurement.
{"property": "how strain changes a point defect's energies", "host": "monoclinic ZrO2", "formula": "ZrO2", "defect": "Ta on a site of Zr paired with an interstitial O", "symbol": "Ta_Zr–O_i", "method": "Plane-wave PAW DFT, in a supercell of 144 sites with one k-point away from Γ, Gaussian smearing of 0.01 eV and no symmetry, at 0 K and without vibrations, dispersion or spin–orbit coupling. Each charge starts from its own lowest site, structure and spin, which a search of many sites, rebonded shapes and random moves had found in r²SCAN and HSE06, without strain and with an older build. HSE06 relaxed the atoms to 0.005 eV/Å without strain, and to 0.01 at each strain of the series. DD-r²SCAN and r²SCAN each moved the atoms again, without strain. Each method has its own lattice and elastic constants, and its cutoff's middle is 510 eV in HSE06, 570 eV in DD-r²SCAN and 570 eV in r²SCAN. DD-r²SCAN is a dielectric-dependent global hybrid on r²SCAN, whose 20.6% of exact exchange is the inverse of r²SCAN's optical permittivity. Each relaxed cell was searched for lower electronic states. A strained one starts from the unstrained structure and magnetic order, so another form may come lower under strain. Dipoles come from the stress less the perfect supercell's, averaged over the defect's own symmetry. Charged formation energies have Kumagai and Oba's correction, with r²SCAN's static permittivity and its slope in the strain. Their dipoles take the band edge's own slope, in place of the program's estimated offset.", "known_error": "Against measurements, and as a share of their mean size, HSE06 missed the volumes of 12 dopants in Si, Ge, GaAs and diamond by 20% on average, the pressure shifts of 16 levels in Si, Ge, GaAs and InP by 19%, and the traceless dipoles of 6 defects in Si and diamond by 26%, with every clear sign right. Most of those levels' shifts are largely the band's own. No other host was checked, and so no oxide or nitride.", "definitions": "Strain and stress are positive in tension. The conventional cell's a lies along x and its b in the plane of x and y, and tensors are listed as xx, yy, zz, yz, xz and xy. The elastic dipole is minus the formation energy's slope in the strain, with the atoms' chemical potentials fixed. The relaxation volume is that energy's slope in the pressure, where 1 Å³ is 6.24 meV/GPa. It's the crystal's change of volume at a fixed number of sites. An atom's listed neighbours are only its nearest, and may leave out bonds that are over about a tenth longer. A charged defect's values depend on where its electrons go, and have the Fermi level tied to the valence band's top unless they name the conduction band. Where a strain splits either edge, dipoles and slopes take its mean, while the series takes the highest valence state and the lowest conduction one. Under biaxial strain the crystal is a film on the named plane with a free face, and under uniaxial stress a bar along the named direction with free sides, both by linear elasticity. The values hold only for the printed form and its copies under the host's symmetry. Any form on an unlike site or along an unlike bond wasn't strained, though it can lie close in energy and have slopes of the other sign.", "notes": ["By the search it can also take the charge -2, +1 and +2, at which it wasn't strained."], "host_crystal": {"space_group": "P2_1/c", "a_b_c_Å": {"HSE06": [5.15, 5.197, 5.323], "DD-r²SCAN": [5.135, 5.199, 5.305], "r²SCAN": [5.153, 5.225, 5.33]}, "β_in_HSE06_degrees": 99.6, "volume_per_atom_Å3": {"HSE06": 11.71, "DD-r²SCAN": 11.65, "r²SCAN": 11.8}, "bulk_modulus_GPa": {"HSE06": 203, "DD-r²SCAN": 185, "r²SCAN": 176}, "elastic_constants_in_HSE06_GPa": {"C11": 344, "C12": 177, "C13": 107, "C15": 45, "C22": 393, "C23": 170, "C25": -6, "C33": 293, "C35": 1, "C44": 87, "C46": -10, "C55": 92, "C66": 130}, "band_gap_eV": {"HSE06": 5.3, "DD-r²SCAN": 6.02, "r²SCAN": 4.15}, "gap_under_pressure_meV_per_GPa": {"HSE06": -3.6, "DD-r²SCAN": 1.9, "r²SCAN": 0.8}, "dipole_to_add_per_unit_charge_for_the_conduction_band_in_HSE06_eV": [0.1, 3.7, -3.5, 0.0, -2.1, 0.0]}, "states": [{"charge": -1, "net_spin_μB": 0, "structure_in_HSE06": {"point_group_within_0.1_Å": "1", "in_words": "One Ta has 7 O at 1.96 to 2.28 Å and 1 O at 2.44 Å, and lies 0.24 Å from a site of Zr, which in the perfect crystal has 7 neighbours at a mean 2.15 Å. One O has 1 Ta at 1.96 Å, 2 Zr at 2.21 to 2.22 Å and 1 O at 2.29 Å, and lies 0.91 Å from a site of O, which in the perfect crystal has 3 neighbours at a mean 2.08 Å. One O lies between the sites, with 1 Ta at 2.01 Å, 2 Zr at 2.15 to 2.24 Å and 2 O at 2.29 to 2.34 Å. The host's other largest moves are O by 0.45 Å, O by 0.35 Å and Zr by 0.31 Å.", "nearest_atoms_Å": ["O -0.69 -0.18 1.02", "O 0.09 1.05 -0.75", "Ta 0.62 -0.83 -0.30", "O -0.84 -2.12 -0.62", "O 0.21 -0.67 -2.33", "O 2.37 0.04 -1.16", "Zr -1.83 1.49 0.12", "Zr 1.12 1.17 -2.73", "Zr 0.36 1.11 2.47", "O 1.43 -2.35 1.10", "O 1.85 0.11 1.38", "O -0.95 -0.14 3.41", "O 1.90 -2.56 -1.45"]}, "Bader_charges_and_volumes_in_HSE06": "Ta +3.06 e and 8.9 Å³; O -1.28 e and 11.2 Å³; O -1.28 e and 11.0 Å³; the perfect host's O -1.36 e and 12.7 Å³; the perfect host's Zr +2.73 e and 9.8 Å³", "elastic_dipole_eV": {"HSE06": [-6.0, -3.1, -2.1, 1.6, 4.2, 2.1], "DD-r²SCAN": [-5.3, -5.5, 0.3, 1.8, 4.4, 2.0], "r²SCAN": [-4.6, -4.7, 0.8, 1.8, 4.1, 1.9]}, "relaxation_volume_Å3": {"HSE06": -3.6, "DD-r²SCAN": -2.9, "r²SCAN": -2.5}, "relaxation_volume_with_the_Fermi_level_at_the_conduction_band_Å3": {"HSE06": -3.1, "DD-r²SCAN": -3.2, "r²SCAN": -2.6}, "slopes_of_the_formation_energy": {"meV_per_%_of_biaxial_strain": {"(0 0 1)": {"HSE06": 88, "DD-r²SCAN": 126, "r²SCAN": 116}}, "meV_per_%_of_strain_under_uniaxial_stress": {"[1 0 0]": {"HSE06": 66, "DD-r²SCAN": 53, "r²SCAN": 49}}}}], "agreement_of_the_methods": "Each of the defect's volumes and slopes has 3 methods. Of the 4 that aren't close to zero, they agree on every sign, and their range is a median 28% of the largest size.", "series_in_HSE06": {"hydrostatic_pressure": {"volume_change_%": [-1.5, 0.0, 1.5], "pressure_GPa": [2.91, 0.0, -3.05], "band_gap_eV": [5.294, 5.296, 5.311], "charge_-1": {"change_in_formation_energy_meV": [-55, 0, 74], "mean_distance_from_Ta_to_its_5_nearest_O_Å": [2.033, 2.033, 2.032], "mean_distance_from_O_to_its_1_nearest_Ta_Å": [1.985, 1.984, 1.983]}}, "biaxial_strain_on_(0 0 1)": {"strain_%": [-2.0, -1.0, 0.0, 1.0, 2.0], "stress_GPa": [-8.19, -4.09, 0.0, 3.97, 7.74], "volume_change_per_unit_strain": 1.05, "band_gap_eV": [5.553, 5.396, 5.296, 5.226, 5.17], "rise_of_the_valence_top_beyond_its_mean_slope_meV": [-42, -12, 0, -10, -36], "charge_-1": {"change_in_formation_energy_meV": [-116, -76, 0, 93, 186], "mean_distance_from_Ta_to_its_5_nearest_O_Å": [2.03, 2.032, 2.033, 2.034, 2.037], "mean_distance_from_O_to_its_1_nearest_Ta_Å": [1.987, 1.986, 1.984, 1.984, 1.986]}}, "uniaxial_stress_along_[1 0 0]": {"strain_%": [-1.0, 0.0, 1.0], "stress_GPa": [-2.3, 0.0, 2.43], "volume_change_per_unit_strain": 0.47, "band_gap_eV": [5.296, 5.296, 5.285], "charge_-1": {"change_in_formation_energy_meV": [-59, 0, 71], "mean_distance_from_Ta_to_its_5_nearest_O_Å": [2.033, 2.033, 2.034], "mean_distance_from_O_to_its_1_nearest_Ta_Å": [1.984, 1.984, 1.986]}}}, "run_times": ["HSE06 relaxation and search for lower states of the perfect supercell, in the DFT code (144 atoms): 37 s on one H200.", "HSE06 relaxation and search for lower states, in the DFT code (145 atoms): 39 s on one H100.", "HSE06 relaxations and searches for lower states under strain of the perfect supercell, in the DFT code, 2 runs (144 atoms): 54 to 107 s each on one H100.", "HSE06 relaxations and searches for lower states under strain of the perfect supercell, in the DFT code (144 atoms): 51 s on one H200.", "HSE06 relaxations and searches for lower states under strain, in the DFT code (145 atoms): 250 s on one H100.", "DD-r²SCAN relaxation and search for lower states of the perfect supercell, in the DFT code (144 atoms): 49 s on one H200.", "DD-r²SCAN relaxation and search for lower states, in the DFT code (145 atoms): 49 s on one H100.", "r²SCAN relaxation and search for lower states of the perfect supercell, in the DFT code (144 atoms): 147 s on 8 vCPUs (AMD EPYC).", "r²SCAN relaxation and search for lower states, in the DFT code (145 atoms): 324 s on 8 vCPUs (AMD EPYC 9755)."]}